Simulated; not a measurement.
{"material": "C2/m Ga₂O₃(100) on P4/nmm AcOBr(001)", "family": "junctions of semiconductors and insulators", "design": {"substrate": "AcOBr", "film": "Ga2O3", "fit": 1}, "method": "One abrupt interface between two stoichiometric slabs in vacuum, at 0 K, with the film strained to the substrate. Indices are on the axes of each space group's standard setting. Each crystal was relaxed beforehand in r²SCAN+rVV10 in VASP. The learned potential PET-MAD ranked its faces and endings, and with D3 chose the arrangement, and but for magnetic metals and some other magnets set the film's thinning and inner displacements and each slab's far face, which DFT holds as they are. r²SCAN+rVV10 in our DFT code (PAW, 480 eV, dipole correction) relaxed up to 6 Å on each side of the interface, and the same atoms of each slab alone, for up to three pairs of endings. The values are those of the pair with the highest work of separation less the cost of its two cuts, which is the potential's less what the bare slabs gain in DFT. Band edges are those of the unstrained bulk crystals in HSE06, plus any spin–orbit shift from r²SCAN in VASP, lined up by the atoms' potentials in each slab's middle, and followed to the interface along any field there.", "check_against_measurements": {"summary": "The valence offsets were compared with published measurements on 103 pairs, whatever face was measured, and the conduction offsets on 40, many of them derived from measured gaps. They were 0.91 and 0.93 eV off (root mean square). Half of the valence offsets were within 0.38 eV, but 19 missed by over 1 eV, and the worst by 3.9 eV. Sorted afterwards, those with a face that is said to be made neutral by a partly filled plane, or with a warning of a field, did no better than predicting no change, and those with a gap of over 6 eV were about 1.2 eV off. The work and the dipole are unchecked. About a fifth of the library was added after this comparison: most of its magnets, ordered alloys and semimetals, every crystal of over 24 atoms, and those with Pr, Nd or a noble gas.", "properties": {"valence offset": {"bar": "missed, with a mean error in a change of 0.92 eV, against a bar of 0.35 and 1.76 for predicting no change", "least_change_taken_as_resolved": "0.95 eV"}, "conduction offset": {"bar": "missed, with a mean error in a change of 0.70 eV, against a bar of 0.35 and 1.42 for predicting no change", "least_change_taken_as_resolved": "0.95 eV"}}}, "known_limit": "Our DFT code often warns that a k-mesh, which is shifted off Γ, lacks the crystal's symmetry. For 107 bulk crystals with that warning, the HSE06 gaps were within 0.1 eV of VASP's. Its effect on the slabs is untested.", "warnings": ["Nothing tests how far the two crystals would react in time, or whether this interface could be grown. Other faces, endings or oxygen contents can give very different values."], "substrate": {"formula": "AcOBr", "space_group": "P4/nmm", "lattice_lengths_A": [4.295, 4.295, 7.497], "face": "(001)", "cells_in_the_ending": 1, "outer_planes_before_relaxing": "Br, Ac at 1.5 Å, O₂ at 2.7 Å", "on_the_relaxed_bare_face": "each element's outermost atom lies at a depth of 0.0 Å for Br, 1.6 Å for Ac and 2.8 Å for O", "hse06_gap_eV": 5.18, "r2scan_rvv10_gap_without_spin_orbit_coupling_eV": 4.58, "spin_orbit_coupling_included": true, "bare_ionisation_energy_eV": 7.46, "bare_electron_affinity_eV": 2.28}, "film": {"formula": "Ga2O3", "space_group": "C2/m", "lattice_lengths_A": [12.235, 3.04, 5.807], "face": "(100)", "cells_in_the_ending": 1, "outer_planes_before_relaxing": "GaO₂, Ga at 1.0 Å, O₂ at 2.1 Å", "on_the_relaxed_bare_face": "each element's outermost atom lies at a depth of 0.0 Å for O and 0.3 Å for Ga", "note": "The lattice lengths are the unstrained crystal's, and the bare levels the strained film's.", "hse06_gap_eV": 4.17, "r2scan_rvv10_gap_without_spin_orbit_coupling_eV": 2.97, "spin_orbit_coupling_included": true, "bare_ionisation_energy_eV": 8.09, "bare_electron_affinity_eV": 3.93}, "fit": "2 cells of Ga₂O₃(100) on 2 of AcOBr(001), with [010] along [110], in 36.9 Å² and 116 atoms; the film is strained by +4.6% and −0.1% in the plane and −2.4% along its normal", "values": {"valence_offset_eV": -0.15, "conduction_offset_eV": -1.17, "work_of_separation_J_per_m2": 0.3, "shortest_distance_across_A": 2.93, "interface_dipole_eV": 0.48, "alignment": "staggered (type II), with the lower conduction edge in Ga₂O₃ and the higher valence edge in AcOBr"}, "standard_errors": {}, "definitions": {"valence_offset_eV": "The film's valence edge less the substrate's.", "conduction_offset_eV": "The film's conduction edge less the substrate's.", "work_of_separation_J_per_m2": "The energy to part the interface into two relaxed slabs, with the film still strained.", "shortest_distance_across_A": "The shortest distance between an atom of the substrate and one of the film.", "interface_dipole_eV": "How far joining raises the film's levels against the substrate's, from where a common vacuum level puts them."}, "search": ["the learned potential PET-MAD, with D3's dispersion, relaxed 32 placings, and has a work of separation of 0.53 J/m² for this one", "AcOBr ends, before relaxing and in one cell of its face, in Br, Ac at 1.5 Å, O₂ at 2.7 Å", "Ga₂O₃ ends, before relaxing and in one cell of its face, in GaO₂, Ga at 1.0 Å, O₂ at 2.1 Å"], "other_endings": [], "bonding": "shortest distance across 2.93 Å (Ga–Br, the film's atom first); contacts within 1.17 times their covalent radii and 0.7 Å of both atoms' shortest: none", "structure": {"cell_A": [[4.295, 4.295, 0.0], [-4.295, 4.295, 0.0], [0.0, 0.0, 57.6]], "symbols": "Br Ac O O Ac Br Br Ac O O Ac Br Br Ac O O Ac Br Br Ac O O Ac Br Br Ac O O Ac Br Br Ac O O Ac Br O O Ga Ga O O Ga Ga O O O O Ga Ga O O Ga Ga O O O O Ga Ga O O Ga Ga O O O O Ga Ga O O Ga Ga O O O O Ga Ga O O Ga Ga O O O O Ga Ga O O Ga Ga O O O O Ga Ga O O Ga Ga O O O O Ga Ga O O Ga Ga O O", "substrate_atoms": 36, "positions_from_the_learned_potential_A": [[-2.15, 4.3, 6.69], [0.0, 2.15, 8.25], [-4.29, 4.3, 9.47], [-2.14, 6.45, 9.47], [-2.14, 4.3, 10.72], [0.0, 2.15, 12.18], [-2.15, 4.29, 14.2], [0.0, 2.15, 15.69], [0.0, 0.0, 16.94], [2.15, 2.15, 16.94], [-2.15, 4.29, 18.18], [0.0, 2.15, 19.67], [-2.15, 4.29, 21.69], [0.0, 2.15, 23.21], [-4.28, 4.29, 24.41], [-2.14, 6.44, 24.41], [-2.14, 4.29, 25.68], [-0.0, 2.15, 27.09], [2.14, 4.3, 6.69], [0.0, 6.45, 8.25], [0.01, 4.3, 9.47], [-2.14, 2.15, 9.47], [2.15, 4.3, 10.72], [0.0, 6.44, 12.18], [2.15, 4.29, 14.2], [0.0, 6.44, 15.69], [0.0, 4.29, 16.94], [-2.15, 2.15, 16.94], [2.15, 4.29, 18.18], [0.0, 6.44, 19.67], [2.15, 4.29, 21.69], [0.0, 6.44, 23.21], [0.01, 4.29, 24.41], [-2.14, 2.15, 24.41], [2.15, 4.29, 25.69], [0.01, 6.44, 27.0], [-2.4, 4.51, 50.91], [0.07, 2.04, 50.89], [2.06, 2.19, 50.64], [-1.16, 3.28, 50.13], [-0.1, 4.36, 49.07], [2.08, 2.17, 48.75], [0.98, 1.13, 47.74], [2.14, 6.41, 47.13], [-0.21, 2.32, 47.0], [-2.11, 4.22, 46.94], [-0.15, 4.4, 45.15], [0.08, 8.5, 45.07], [-2.26, 4.39, 44.99], [1.03, 3.23, 44.26], [-0.08, 2.19, 43.22], [-2.16, 4.28, 43.08], [-1.13, 5.39, 42.05], [0.02, 2.08, 41.31], [1.97, 2.27, 41.23], [0.06, 4.23, 41.15], [-0.15, 2.25, 39.35], [-2.07, 4.2, 39.27], [-0.11, 4.39, 39.2], [1.03, 1.08, 38.46], [2.07, 2.19, 37.42], [-0.01, 4.28, 37.29], [-1.12, 3.24, 36.25], [0.02, 8.52, 35.51], [-2.32, 4.42, 35.44], [0.06, 2.08, 35.35], [2.02, 2.26, 33.55], [2.27, 6.29, 33.48], [-0.08, 2.2, 33.39], [-1.07, 5.35, 32.77], [-2.17, 4.3, 31.75], [0.01, 2.12, 31.43], [1.07, 3.2, 30.38], [-2.16, 4.28, 29.9], [-0.17, 4.43, 29.58], [-2.0, 6.26, 29.56], [-0.25, 6.66, 50.91], [2.22, 4.18, 50.89], [4.21, 4.34, 50.64], [0.98, 5.42, 50.13], [2.05, 6.51, 49.07], [4.23, 4.32, 48.75], [3.13, 3.28, 47.74], [-0.01, 4.27, 47.13], [1.93, 4.47, 47.0], [0.04, 6.37, 46.94], [2.0, 6.55, 45.15], [-2.07, 6.35, 45.07], [-0.11, 6.54, 44.99], [3.18, 5.38, 44.26], [2.07, 4.34, 43.22], [-0.02, 6.43, 43.08], [1.02, 7.54, 42.05], [2.16, 4.23, 41.31], [4.12, 4.42, 41.23], [2.2, 6.37, 41.15], [2.0, 4.4, 39.35], [0.08, 6.34, 39.27], [2.04, 6.54, 39.2], [3.18, 3.23, 38.46], [4.22, 4.34, 37.42], [2.14, 6.43, 37.29], [1.02, 5.39, 36.25], [-2.13, 6.37, 35.51], [-0.17, 6.56, 35.44], [2.21, 4.22, 35.35], [4.16, 4.4, 33.55], [0.13, 4.15, 33.48], [2.07, 4.35, 33.38], [1.07, 7.49, 32.77], [-0.03, 6.45, 31.72], [2.15, 4.26, 31.42], [3.22, 5.35, 30.39], [-0.01, 6.43, 29.85], [1.99, 6.59, 29.58], [0.16, 8.43, 29.56]], "relaxed_positions_A": [[-2.15, 4.3, 6.69], [0.0, 2.15, 8.25], [-4.29, 4.3, 9.47], [-2.14, 6.45, 9.47], [-2.14, 4.3, 10.72], [0.0, 2.15, 12.18], [-2.15, 4.29, 14.2], [0.0, 2.15, 15.69], [0.0, 0.0, 16.94], [2.15, 2.15, 16.94], [-2.15, 4.29, 18.18], [0.0, 2.15, 19.67], [-2.15, 4.29, 21.69], [-0.0, 2.15, 23.18], [-4.3, 4.29, 24.42], [-2.14, 6.44, 24.42], [-2.15, 4.29, 25.66], [-0.0, 2.15, 27.19], [2.14, 4.3, 6.69], [0.0, 6.45, 8.25], [0.01, 4.3, 9.47], [-2.14, 2.15, 9.47], [2.15, 4.3, 10.72], [0.0, 6.44, 12.18], [2.15, 4.29, 14.2], [0.0, 6.44, 15.69], [0.0, 4.29, 16.94], [-2.15, 2.15, 16.94], [2.15, 4.29, 18.18], [0.0, 6.44, 19.67], [2.15, 4.29, 21.69], [0.0, 6.44, 23.17], [-0.0, 4.3, 24.42], [-2.15, 2.15, 24.42], [2.15, 4.29, 25.67], [-0.0, 6.44, 27.17], [-2.4, 4.52, 51.18], [0.07, 2.05, 51.16], [2.06, 2.21, 50.91], [-1.17, 3.29, 50.4], [-0.1, 4.37, 49.34], [2.08, 2.19, 49.02], [0.98, 1.14, 48.01], [2.13, 6.43, 47.4], [-0.22, 2.34, 47.27], [-2.11, 4.24, 47.21], [-0.15, 4.41, 45.42], [0.07, 8.51, 45.34], [-2.26, 4.41, 45.26], [1.03, 3.24, 44.52], [-0.08, 2.21, 43.48], [-2.17, 4.3, 43.35], [-1.13, 5.41, 42.31], [0.01, 2.09, 41.58], [1.97, 2.29, 41.5], [0.05, 4.24, 41.42], [-0.15, 2.26, 39.62], [-2.07, 4.21, 39.54], [-0.11, 4.41, 39.46], [1.03, 1.09, 38.73], [2.07, 2.2, 37.69], [-0.01, 4.29, 37.55], [-1.13, 3.26, 36.52], [0.02, 8.53, 35.78], [-2.32, 4.43, 35.7], [0.06, 2.09, 35.62], [2.01, 2.27, 33.83], [2.26, 6.31, 33.78], [-0.09, 2.23, 33.65], [-1.07, 5.37, 33.03], [-2.17, 4.31, 32.04], [-0.0, 2.14, 31.73], [1.06, 3.21, 30.66], [-2.16, 4.3, 30.17], [-0.18, 4.45, 29.9], [-2.01, 6.28, 29.89], [-0.25, 6.67, 51.18], [2.22, 4.2, 51.16], [4.21, 4.36, 50.91], [0.98, 5.44, 50.4], [2.04, 6.52, 49.34], [4.23, 4.34, 49.02], [3.13, 3.29, 48.01], [-0.01, 4.28, 47.4], [1.93, 4.49, 47.27], [0.04, 6.38, 47.21], [1.99, 6.56, 45.42], [-2.07, 6.36, 45.34], [-0.12, 6.56, 45.26], [3.17, 5.39, 44.52], [2.06, 4.35, 43.48], [-0.02, 6.44, 43.35], [1.02, 7.55, 42.31], [2.16, 4.24, 41.58], [4.12, 4.44, 41.5], [2.2, 6.39, 41.42], [2.0, 4.41, 39.62], [0.08, 6.36, 39.54], [2.03, 6.55, 39.46], [3.18, 3.24, 38.73], [4.22, 4.35, 37.69], [2.13, 6.44, 37.55], [1.02, 5.4, 36.52], [-2.13, 6.38, 35.78], [-0.17, 6.58, 35.7], [2.2, 4.24, 35.62], [4.15, 4.41, 33.83], [0.12, 4.17, 33.78], [2.06, 4.37, 33.65], [1.06, 7.5, 33.03], [-0.03, 6.46, 32.0], [2.15, 4.28, 31.71], [3.22, 5.37, 30.66], [-0.01, 6.44, 30.1], [1.99, 6.61, 29.9], [0.16, 8.44, 29.89]], "largest_force_eV_per_A": 0.037}, "run_times": ["structure search with the learned potential PET-MAD and D3 (116 atoms): 326 s on 16 vCPUs (AMD EPYC).", "r²SCAN+rVV10 potentials and edges of a bulk crystal in our DFT code (6 atoms): 6 s on 16 vCPUs (AMD EPYC).", "HSE06 band edges of a bulk crystal in our DFT code (6 atoms): 75 s on 16 vCPUs (AMD EPYC).", "r²SCAN+rVV10 potentials and edges of a bulk crystal in our DFT code (10 atoms): 6 s on 16 vCPUs (AMD EPYC).", "HSE06 band edges of a bulk crystal in our DFT code (10 atoms): 10 s on 16 vCPUs (AMD EPYC).", "r²SCAN+rVV10 relaxation of a slab in our DFT code, 3 runs (36 to 116 atoms): 123 to 4,064 s each on 16 vCPUs (Intel Xeon).", "r²SCAN+rVV10 single point of a slab in our DFT code, 2 runs (36 to 116 atoms): 28 to 600 s each on 16 vCPUs (AMD EPYC, Intel Xeon).", "r²SCAN+rVV10 relaxation of a slab in our DFT code (80 atoms): 114 s on 16 vCPUs (Intel Xeon).", "r²SCAN+rVV10 single point of a slab in our DFT code (80 atoms): 53 s on 16 vCPUs (Intel Xeon)."]}